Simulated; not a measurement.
{"series": "Core-level shifts of the host's atoms around a guest on a site of O next to an interstitial Cu in α-quartz SiO₂", "what_changes": "the guest and the charge, and with them at times the shape or the kind of site", "about": "These values are gathered from the members' own records, and the series may have further members that aren't given here. A pair of members is compared in the methods that have both. The methods disagree on it if two put it in opposite orders, each by more than any stated margin, and it's otherwise too close to tell if one is within that margin. Signs are counted likewise. A percentage is null where the mean size is within the margin. Agreement between methods doesn't show that they're right.", "quantities": [{"quantity": "the Si 2p shift of the defect's own Si, or else of the one whose bonds it changes most, or if our count of bonds finds none, of the one within 5.5 Å that has the largest initial-state shift, against its own site in the perfect crystal (or, if it's on none, the mean of the sites), in eV", "methods_and_checks": ["Each is a ΔSCF shift in VASP, with a whole core hole, on r²SCAN's structure in a cell of 144 sites, and is positive for a higher binding energy. A small v is a vacancy. This method missed its lab check: r²SCAN's shifts of hosts' atoms were a mean 56% off those measured for the same bonds at surfaces, at interfaces and in films, mostly too large at charged defects and too small at neutral ones, and its shifts of guests were 89% off. That of Si–H in silicon had the wrong sign, and no metal's line was checked. In our tests on a few gas molecules, the frozen core of this PAW file for Si made Si 2p shifts about 10% larger than all-electron ΔSCF's in PySCF with bonds to F or Cl, and about 20% with bonds to O."], "members": [{"member": "N_O–Cu_i(0)", "note": "The Si is on or near a site of its own, 1.7 Å from the nearest part of the defect, and has 3 O at 1.63 to 1.64 Å and 1 N at 1.66 Å. Another Si's initial-state shift in r²SCAN is the other way, +0.58 eV against this one's -0.78.", "r²SCAN": -1.05, "HSE06": -1.06, "PBEsol": -0.97}, {"member": "S_O–Cu_i(+1)", "note": "The Si is on or near a site of its own, 2.1 Å from the nearest part of the defect, and has 3 O at 1.59 to 1.64 Å and 1 S at 2.13 Å.", "r²SCAN": 0.84, "HSE06": 0.9, "PBEsol": 0.84}], "agreement": {"margin": 0.1, "all methods": {"on_each_member's_sign": {"agree": 2, "disagree": 0}, "on_each_pair's_order": {"agree": 1, "disagree": 0}}, "HSE06 against r²SCAN": {"on_each_member's_sign": {"agree": 2, "disagree": 0}, "on_each_pair's_order": {"agree": 1, "disagree": 0}, "mean_difference": 0.025, "mean_absolute_difference_as_percent_of_the_mean_size": 3.7, "mean_absolute_difference_in_changes_between_members_as_percent_of_their_mean_size": 3.7}, "PBEsol against r²SCAN": {"on_each_member's_sign": {"agree": 2, "disagree": 0}, "on_each_pair's_order": {"agree": 1, "disagree": 0}, "mean_difference": 0.04, "mean_absolute_difference_as_percent_of_the_mean_size": 4.2, "mean_absolute_difference_in_changes_between_members_as_percent_of_their_mean_size": 4.2}}}]}